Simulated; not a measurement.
{"series": "Wet etching by OH⁻ with N(CH₃)₄⁺, with 3 further water molecules: Ge–SiH₃, with H or SiH₃ on the centre", "what_changes": "the number of SiH₃ groups on the centre", "about": "These values are gathered from the members' own records, and the series may have further members that aren't given here. A pair of members is compared in the methods that have both. The methods disagree on it if two put it in opposite orders, each by more than any stated margin, and it's otherwise too close to tell if one is within that margin. Signs are counted likewise. A percentage is null where the mean size is within the margin. Agreement between methods doesn't show that they're right.", "quantities": [{"quantity": "the free-energy barrier at 25 °C, in kJ/mol, as the largest rise from the separate reactants, their complex or an intermediate", "methods_and_checks": ["Each cluster is a free molecule, whose name gives the bond that breaks after a dash, or as atoms 1 and 2 of its SMILES, and one step's rate isn't a film's etch rate. The functionals' values are def2-TZVPD single points by PySCF 2.15.1, in SMD water unless another continuum is named, on B3LYP-D4's structures, which a learned potential proposed, and with B3LYP-D4's vibrations. Any CCSD(T) is Psi4 1.11's DLPNO, with MP2's correction to the basis limit and ωB97M-V's solvation. The separate reactants are the cluster alone, and the etchant with its waters, each at 1 mol/L but for water, which is pure. Every method's barrier is along the path whose top is the lowest found by ωB97M-V, though it may start from a minimum beside that path, and every method's highest free energy is on that same path, which needn't be the lowest by the other methods. These calculations missed their check against measurements. ωB97M-V's barriers are 13 kJ/mol (17%) off on average for molecules in water, and order 49 of 53 clearly different pairs rightly, but its differences are about as far off as the measured ones are large. Against films' etch rates it's 27 kJ/mol (30%) off for Si, Ge and their compounds, and 44 (54%) too low for metals' oxides. It orders only 24 of 35 clear pairs of films rightly, and wrongly makes nitride faster than silica in dilute HF, and Ge slower than Si in H₂O₂.", "Water's own path also runs in such a bath, so a barrier above water's doesn't mean that this etchant slows the step.", "The etchant's parts start together, and the cost of bringing them together from a dilute bath is left out."], "members": [{"member": "GeH₃–SiH₃", "note": "Direct. Its zero leaves out the coming together of C₄H₁₂N⁺ and OH⁻ from a dilute bath, whose free energy is +6 kJ/mol by ωB97M-V at 1 mol/L, from three waters round each.", "ωB97M-V": 108.3, "PBE0-D3(BJ)": 104.7, "r²SCAN-D4": 109.9, "LC-ωPBE-D3(BJ)": 116.9, "ωB97M-V in C-PCM": 100.8}, {"member": "GeH₂(SiH₃)–SiH₃", "note": "Direct. Its zero leaves out the coming together of C₄H₁₂N⁺ and OH⁻ from a dilute bath, whose free energy is +6 kJ/mol by ωB97M-V at 1 mol/L, from three waters round each.", "ωB97M-V": 115.1, "PBE0-D3(BJ)": 112.7, "r²SCAN-D4": 117.7, "LC-ωPBE-D3(BJ)": 123.2, "ωB97M-V in C-PCM": 107.3}, {"member": "GeH(SiH₃)₂–SiH₃", "note": "Direct. Its zero leaves out the coming together of C₄H₁₂N⁺ and OH⁻ from a dilute bath, whose free energy is +6 kJ/mol by ωB97M-V at 1 mol/L, from three waters round each. Its record lists a doubt.", "ωB97M-V": 119.3, "PBE0-D3(BJ)": 115.9, "r²SCAN-D4": 119.3, "LC-ωPBE-D3(BJ)": 127.9, "ωB97M-V in C-PCM": 115.2}, {"member": "Ge(SiH₃)₃–SiH₃", "note": "Direct. Its zero leaves out the coming together of C₄H₁₂N⁺ and OH⁻ from a dilute bath, whose free energy is +6 kJ/mol by ωB97M-V at 1 mol/L, from three waters round each.", "ωB97M-V": 127.5, "PBE0-D3(BJ)": 124.6, "r²SCAN-D4": 119.9, "LC-ωPBE-D3(BJ)": 137.3, "ωB97M-V in C-PCM": 125.3}], "agreement": {"margin": 4.0, "all methods": {"on_each_member's_sign": {"agree": 4, "disagree": 0}, "on_each_pair's_order": {"agree": 3, "disagree": 0, "too_close_to_tell": 3}}, "PBE0-D3(BJ) against ωB97M-V": {"on_each_member's_sign": {"agree": 4, "disagree": 0}, "on_each_pair's_order": {"agree": 5, "disagree": 0, "too_close_to_tell": 1}, "mean_difference": -3.07, "mean_absolute_difference_as_percent_of_the_mean_size": 2.6, "mean_absolute_difference_in_changes_between_members_as_percent_of_their_mean_size": 6.6}, "r²SCAN-D4 against ωB97M-V": {"on_each_member's_sign": {"agree": 4, "disagree": 0}, "on_each_pair's_order": {"agree": 3, "disagree": 0, "too_close_to_tell": 3}, "mean_difference": -0.85, "mean_absolute_difference_as_percent_of_the_mean_size": 2.5, "mean_absolute_difference_in_changes_between_members_as_percent_of_their_mean_size": 52.1}, "LC-ωPBE-D3(BJ) against ωB97M-V": {"on_each_member's_sign": {"agree": 4, "disagree": 0}, "on_each_pair's_order": {"agree": 6, "disagree": 0}, "mean_difference": 8.78, "mean_absolute_difference_as_percent_of_the_mean_size": 7.5, "mean_absolute_difference_in_changes_between_members_as_percent_of_their_mean_size": 8.3}, "ωB97M-V in C-PCM against ωB97M-V": {"on_each_member's_sign": {"agree": 4, "disagree": 0}, "on_each_pair's_order": {"agree": 6, "disagree": 0}, "mean_difference": -5.4, "mean_absolute_difference_as_percent_of_the_mean_size": 4.6, "mean_absolute_difference_in_changes_between_members_as_percent_of_their_mean_size": 32.7}}}, {"quantity": "the path's highest free energy above the separate reactants at 25 °C, in kJ/mol", "methods_and_checks": ["Each cluster is a free molecule, whose name gives the bond that breaks after a dash, or as atoms 1 and 2 of its SMILES, and one step's rate isn't a film's etch rate. The functionals' values are def2-TZVPD single points by PySCF 2.15.1, in SMD water unless another continuum is named, on B3LYP-D4's structures, which a learned potential proposed, and with B3LYP-D4's vibrations. Any CCSD(T) is Psi4 1.11's DLPNO, with MP2's correction to the basis limit and ωB97M-V's solvation. The separate reactants are the cluster alone, and the etchant with its waters, each at 1 mol/L but for water, which is pure. Every method's barrier is along the path whose top is the lowest found by ωB97M-V, though it may start from a minimum beside that path, and every method's highest free energy is on that same path, which needn't be the lowest by the other methods. These calculations missed their check against measurements. ωB97M-V's barriers are 13 kJ/mol (17%) off on average for molecules in water, and order 49 of 53 clearly different pairs rightly, but its differences are about as far off as the measured ones are large. Against films' etch rates it's 27 kJ/mol (30%) off for Si, Ge and their compounds, and 44 (54%) too low for metals' oxides. It orders only 24 of 35 clear pairs of films rightly, and wrongly makes nitride faster than silica in dilute HF, and Ge slower than Si in H₂O₂.", "Water's own path also runs in such a bath, so a barrier above water's doesn't mean that this etchant slows the step.", "The etchant's parts start together, and the cost of bringing them together from a dilute bath is left out."], "members": [{"member": "GeH₃–SiH₃", "ωB97M-V": 108.3, "PBE0-D3(BJ)": 104.7, "r²SCAN-D4": 109.9, "LC-ωPBE-D3(BJ)": 116.9, "ωB97M-V in C-PCM": 100.8}, {"member": "GeH₂(SiH₃)–SiH₃", "ωB97M-V": 115.1, "PBE0-D3(BJ)": 112.7, "r²SCAN-D4": 117.7, "LC-ωPBE-D3(BJ)": 123.2, "ωB97M-V in C-PCM": 107.3}, {"member": "GeH(SiH₃)₂–SiH₃", "ωB97M-V": 119.3, "PBE0-D3(BJ)": 115.9, "r²SCAN-D4": 119.3, "LC-ωPBE-D3(BJ)": 127.9, "ωB97M-V in C-PCM": 115.2}, {"member": "Ge(SiH₃)₃–SiH₃", "ωB97M-V": 127.5, "PBE0-D3(BJ)": 124.6, "r²SCAN-D4": 119.9, "LC-ωPBE-D3(BJ)": 137.3, "ωB97M-V in C-PCM": 125.3}], "agreement": {"margin": 4.0, "all methods": {"on_each_member's_sign": {"agree": 4, "disagree": 0}, "on_each_pair's_order": {"agree": 3, "disagree": 0, "too_close_to_tell": 3}}, "PBE0-D3(BJ) against ωB97M-V": {"on_each_member's_sign": {"agree": 4, "disagree": 0}, "on_each_pair's_order": {"agree": 5, "disagree": 0, "too_close_to_tell": 1}, "mean_difference": -3.07, "mean_absolute_difference_as_percent_of_the_mean_size": 2.6, "mean_absolute_difference_in_changes_between_members_as_percent_of_their_mean_size": 6.6}, "r²SCAN-D4 against ωB97M-V": {"on_each_member's_sign": {"agree": 4, "disagree": 0}, "on_each_pair's_order": {"agree": 3, "disagree": 0, "too_close_to_tell": 3}, "mean_difference": -0.85, "mean_absolute_difference_as_percent_of_the_mean_size": 2.5, "mean_absolute_difference_in_changes_between_members_as_percent_of_their_mean_size": 52.1}, "LC-ωPBE-D3(BJ) against ωB97M-V": {"on_each_member's_sign": {"agree": 4, "disagree": 0}, "on_each_pair's_order": {"agree": 6, "disagree": 0}, "mean_difference": 8.78, "mean_absolute_difference_as_percent_of_the_mean_size": 7.5, "mean_absolute_difference_in_changes_between_members_as_percent_of_their_mean_size": 8.3}, "ωB97M-V in C-PCM against ωB97M-V": {"on_each_member's_sign": {"agree": 4, "disagree": 0}, "on_each_pair's_order": {"agree": 6, "disagree": 0}, "mean_difference": -5.4, "mean_absolute_difference_as_percent_of_the_mean_size": 4.6, "mean_absolute_difference_in_changes_between_members_as_percent_of_their_mean_size": 32.7}}}]}